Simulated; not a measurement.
{"subject": "Segregation of Al to the Σ5 (310)[001] symmetric tilt boundary of Ir (fcc)", "series": ["Guests at the Σ5 (310)[001] symmetric tilt boundary of Ir (fcc), in which the guest changes", "Al at the grain boundaries of Ir (fcc), in which the boundary changes", "Al at the Σ5 (310)[001] symmetric tilt boundary of fcc metals, in which the host changes"], "method": "Plane-wave PAW r²SCAN, at a cutoff of 570 eV, with no spin–orbit coupling, zero-point energy or entropy. The periodic cell has 176 sites and one guest for every 0.94 nm² of the boundary, 9.8 Å from its images. Its size is fixed, and its second boundary, whose atoms are held, is 13.8 Å away. The learned potential PET-MAD proposed forms at the boundary from 21 starts. r²SCAN relaxed 6 of those forms, mostly the likeliest to be lowest. The perfect crystal, in a cell of 108 sites, was searched likewise. The starts had the guest both on sites and in holes, and an atom that it replaces goes to the perfect crystal. A guest beside a vacancy wasn't tried, and a large one may lie lower there. Relaxations ran to 0.015 eV/Å, looser than the program's default, on 4 k-points with a Gaussian smearing of 0.25 eV. Each energy is a single point on 23 k-points, at a smearing of 0.15 eV, with a search for lower electronic states, extrapolated to no smearing. In those the program solves a few k-points and interpolates to the rest, which isn't its default, and the search's trials take a coarser mesh. The other cells' meshes are about as dense. The other methods are such single points on r²SCAN's lowest structures, scaled to their own volume of Ir: PBEsol (330 eV, lengths × 0.9959) and RPBE (330 eV, lengths × 1.011). Neighbours are an element's atoms up to 1.25 times as far as its nearest. A segregation energy is a form's energy less that of the guest's lowest form in the perfect crystal, so a negative one means that the boundary binds it. Whether the guest would dissolve or precipitate isn't tested.", "known_errors": "In our tests on 14 cases in metals, twice the area moved the lowest segregation energy by 0.04 eV on average (6% of the mean size, and at most 0.20 eV), and the change in the work of separation by 0.05 eV on average (5% of the mean size, and at most 0.39 eV). Harder searches on other potentials found a form over 0.05 eV lower, in the bulk or at the boundary, in none of 40 random cases, and on the faces in 1 of 40.", "lab_check": "This sort missed its lab check, of segregation energies in metals. Differences between guests' enthalpies in one metal were off by 0.43 eV, or 139% of their measured size. The median of three of our higher-energy boundaries stood for a polycrystal. Ours is the lowest site's energy at 0 K, while a measurement is made hot, and averages over many sites.", "clean_boundary": {"method": "r²SCAN", "crystal": "fcc", "sigma": 5, "disorientation_deg": 36.87, "energy_J_m2": 1.66, "excess_volume_A": 0.41, "work_of_separation_J_m2": 5.01, "roomiest_hole_radius_A": 2.13, "roomiest_hole_radius_in_the_bulk_A": 1.92, "repeat_in_coincidence_cells": 1, "found_by": "A search of 1,660 trials on interatomic potentials, ranked by the learned PET-MAD, varied the grains' slide, the boundary's number of atoms and its repeat, at the crystal's composition. r²SCAN relaxed the lowest candidates, and this is the lowest of those that ended soundly, or the simplest that ties with it."}, "in_the_perfect_crystal": [{"form": "in place of Ir", "r²SCAN": {"site_without_the_guest": {"neighbours": "12 Ir at a mean 2.72 Å", "Voronoi_volume_A3": 14.2}, "guest_to_neighbours_A": {"Ir": [2.71, 2.71, 2.71, 2.71, 2.71, 2.71, 2.71, 2.71, 2.71, 2.71, 2.71, 2.71]}, "guest_Voronoi_volume_A3": 14.1, "largest_move_of_the_host_A": 0.01, "guest_Bader_charge_e": 2.32}}], "at_the_boundary": [{"form": "in place of Ir, 1.8 Å from the plane", "such_places_per_nm2": 8.56, "r²SCAN": {"site_without_the_guest": {"neighbours": "10 Ir at a mean 2.67 Å", "Voronoi_volume_A3": 14.9}, "guest_to_neighbours_A": {"Ir": [2.45, 2.56, 2.61, 2.61, 2.65, 2.67, 2.74, 2.74, 2.76, 2.77]}, "guest_Voronoi_volume_A3": 14.6, "largest_move_of_the_host_A": 0.12, "guest_Bader_charge_e": 2.28, "segregation_energy_eV": -0.18}}, {"form": "in place of Ir, 3.5 Å from the plane (the tightest site)", "such_places_per_nm2": 8.56, "r²SCAN": {"site_without_the_guest": {"neighbours": "12 Ir at a mean 2.71 Å", "Voronoi_volume_A3": 14.1}, "guest_to_neighbours_A": {"Ir": [2.61, 2.61, 2.69, 2.7, 2.7, 2.73, 2.74, 2.74, 2.74, 2.77, 2.77, 2.79]}, "guest_Voronoi_volume_A3": 14.1, "largest_move_of_the_host_A": 0.05, "guest_Bader_charge_e": 2.33, "segregation_energy_eV": -0.08}}, {"form": "in place of Ir, 2.3 Å from the plane", "such_places_per_nm2": 8.56, "r²SCAN": {"site_without_the_guest": {"neighbours": "11 Ir at a mean 2.70 Å", "Voronoi_volume_A3": 14.8}, "guest_to_neighbours_A": {"Ir": [2.57, 2.57, 2.69, 2.69, 2.72, 2.72, 2.74, 2.75, 2.77, 2.8, 2.81]}, "guest_Voronoi_volume_A3": 14.8, "largest_move_of_the_host_A": 0.06, "guest_Bader_charge_e": 2.29, "segregation_energy_eV": 0.0}}, {"form": "in place of Ir, 1.1 Å from the plane (the roomiest site)", "such_places_per_nm2": 8.56, "r²SCAN": {"site_without_the_guest": {"neighbours": "10 Ir at a mean 2.75 Å", "Voronoi_volume_A3": 16.6}, "guest_to_neighbours_A": {"Ir": [2.71, 2.72, 2.72, 2.72, 2.78, 2.79, 2.8, 2.82, 2.82, 2.84, 3.32]}, "guest_Voronoi_volume_A3": 16.8, "largest_move_of_the_host_A": 0.04, "guest_Bader_charge_e": 2.14, "segregation_energy_eV": 0.01}}, {"form": "in place of Ir, 2.9 Å from the plane", "such_places_per_nm2": 8.56, "r²SCAN": {"site_without_the_guest": {"neighbours": "12 Ir at a mean 2.71 Å", "Voronoi_volume_A3": 14.2}, "guest_to_neighbours_A": {"Ir": [2.68, 2.68, 2.69, 2.69, 2.71, 2.71, 2.71, 2.71, 2.71, 2.71, 2.73, 2.73]}, "guest_Voronoi_volume_A3": 14.0, "largest_move_of_the_host_A": 0.03, "guest_Bader_charge_e": 2.31, "segregation_energy_eV": 0.09}}, {"form": "in place of Ir, 0.6 Å from the plane", "such_places_per_nm2": 8.56, "r²SCAN": {"site_without_the_guest": {"neighbours": "9 Ir at a mean 2.68 Å", "Voronoi_volume_A3": 15.4}, "guest_to_neighbours_A": {"Ir": [2.45, 2.6, 2.6, 2.63, 2.67, 2.81, 2.82, 2.82, 2.82]}, "guest_Voronoi_volume_A3": 15.4, "largest_move_of_the_host_A": 0.06, "guest_Bader_charge_e": 2.16, "segregation_energy_eV": 0.14}}], "lowest_form": {"segregation_energy_eV": {"r²SCAN": -0.18, "PBEsol": -0.23, "RPBE": -0.19}, "agreement": "The methods agree on the sign. In r²SCAN, PBEsol and RPBE the boundary binds the guest. They span 0.05 eV, or 22% of the largest."}, "cohesion": {"method": "The cell is parted at the weakest cut that was found for the clean boundary (others may be as weak) by 13 Å of vacuum, with a dipole correction, and relaxed. The change in the work of separation is the guest's energy on the faces less that in its lowest form at the boundary (Rice and Wang's measure), so a positive one strengthens it and a negative one embrittles it. This is ideal brittle parting, with no plasticity, and it matters only as far as the guest gathers there. r²SCAN relaxed 4 of the potential's forms on the faces. Some places that would also draw an added Ir atom out of the perfect crystal aren't counted for an added guest.", "lab_check": "This sort passed its lab check, of the sign of a guest's effect on cohesion in metals. Most of those measurements are loose, and the size of the change is unchecked.", "with_the_guest_in_its_lowest_form_on_or_just_under_either_face": {"form": "in place of Ir, in the outermost plane of a face", "r²SCAN": {"site_without_the_guest": {"neighbours": "6 Ir at a mean 2.62 Å"}, "guest_to_neighbours_A": {"Ir": [2.56, 2.56, 2.57, 2.66, 2.67, 2.68]}, "largest_move_of_the_host_A": 0.03, "guest_Bader_charge_e": 1.78, "change_in_work_function_eV": -0.1, "segregation_energy_eV": -0.89}, "change_in_work_of_separation_eV_per_guest": {"r²SCAN": -0.71, "PBEsol": -0.83, "RPBE": -0.55}, "at_this_coverage": {"r²SCAN": {"J_m2": -0.12, "percent_of_the_clean_work": -2.4}}, "agreement": "The methods agree on the sign. In r²SCAN, PBEsol and RPBE it lowers the work of separation of the boundary. They span 0.28 eV, or 34% of the largest."}, "with_the_guest_left_where_that_cut_finds_it": {"form": "in place of Ir, 0.9 Å beneath the outermost plane of a face, though open to the vacuum", "r²SCAN": {"site_without_the_guest": {"neighbours": "9 Ir at a mean 2.70 Å"}, "guest_to_neighbours_A": {"Ir": [2.61, 2.69, 2.69, 2.73, 2.74, 2.81, 2.81, 2.81, 2.82]}, "largest_move_of_the_host_A": 0.07, "guest_Bader_charge_e": 2.0, "change_in_work_function_eV": -0.06, "segregation_energy_eV": -0.03}, "change_in_work_of_separation_eV_per_guest": {"r²SCAN": 0.15, "PBEsol": 0.09, "RPBE": 0.16}, "at_this_coverage": {"r²SCAN": {"J_m2": 0.03, "percent_of_the_clean_work": 0.5}}, "agreement": "The methods agree on the sign. In r²SCAN, PBEsol and RPBE it raises the work of this parting, which isn't the easiest. They span 0.07 eV, or 44% of the largest."}}, "structure": {"about": "The lowest form at the boundary, relaxed in r²SCAN, in Å, from the guest outwards. The boundary is normal to z.", "cell": [[7.69, 6.079, 0.0], [-7.69, 6.079, 0.0], [0.0, 0.0, 27.56]], "atoms": "Al 0.00 0.00 0.00; Ir 0.00 -0.61 2.37; Ir 0.00 2.25 1.23; Ir -1.92 -0.58 -1.66; Ir 1.92 -0.58 -1.67; Ir 0.00 1.23 -2.35; Ir 0.00 -2.44 -1.07; Ir 1.94 1.87 -0.49; Ir -1.94 1.87 -0.49; Ir -1.92 -1.83 0.78; Ir 1.92 -1.83 0.78; Ir 0.00 -1.19 -3.50; Ir 1.94 1.27 2.93; Ir -1.94 1.27 2.93; Ir 0.00 3.63 -1.05; Ir 3.84 0.01 0.03; Ir -3.84 0.01 0.03; Ir 0.00 -3.75 1.24; Ir 1.92 0.61 -4.13; Ir -1.92 0.62 -4.13; Ir -3.85 -0.66 2.44; Ir 3.85 -0.66 2.44; Ir -1.92 -3.03 -2.91; Ir 1.92 -3.03 -2.91; Ir 1.92 3.04 -2.91; Ir -1.92 3.05 -2.91; Ir 3.82 -2.42 -1.07; Ir -3.83 -2.42 -1.07; Ir -3.84 1.24 -2.34; Ir 3.84 1.24 -2.34; Ir 1.93 -4.23 -0.48; Ir -1.93 -4.23 -0.48; Ir 3.85 2.35 1.25; Ir -3.85 2.35 1.25; Ir 1.91 -1.15 4.13; Ir -1.92 -1.15 4.13; Ir 0.00 -2.99 3.63; Ir 1.92 4.27 0.77; Ir -1.92 4.27 0.77; Ir 0.00 3.07 3.63; Ir 0.00 0.64 4.75; Ir 0.00 2.46 -4.77; Ir 3.86 -1.20 -3.53; Ir -3.86 -1.20 -3.53; Ir 0.00 -4.85 -2.35; Ir 0.00 5.42 2.43; Ir -1.92 -1.82 -5.33; Ir 1.92 -1.82 -5.33; Ir 0.00 0.01 -5.96; Ir 0.00 -3.62 -4.76; Ir 0.00 4.89 -3.51; Ir 5.76 -0.59 -1.70; Ir -5.76 -0.59 -1.70; Ir 0.00 6.08 0.02; Ir 3.84 -3.01 3.65; Ir -3.85 -3.01 3.65; Ir 3.85 0.64 4.75; Ir -3.85 0.64 4.75; Ir -1.92 2.49 5.37; Ir 1.92 2.49 5.37; Ir 0.00 -1.78 6.02; Ir 5.77 1.26 2.93; Ir -3.84 2.45 -4.76; Ir 3.85 2.45 -4.76; Ir -5.77 1.26 2.93; Ir 1.92 -3.59 5.37; Ir -1.92 -3.59 5.37; Ir 1.92 0.03 6.59; Ir -1.92 0.03 6.59; Ir -1.93 4.26 -5.32; Ir 1.93 4.26 -5.33; Ir -3.84 0.02 -5.96; Ir -1.92 1.84 -6.58; Ir 3.84 0.02 -5.96; Ir 1.92 1.84 -6.58; Ir -5.77 0.62 -4.14; Ir 5.77 0.62 -4.14; Ir 5.77 -1.16 4.15; Ir -5.77 -1.16 4.15; Ir 0.00 -5.44 4.75; Ir -3.84 -1.78 6.02; Ir 3.84 -1.78 6.02; Ir 0.00 4.30 6.02; Ir 0.00 1.86 7.19; Ir 0.00 -2.41 -7.18; Ir -1.92 -0.60 -7.75; Ir 1.92 -0.60 -7.75; Ir 0.00 3.67 -7.17; Ir -1.92 -4.24 -6.58; Ir 1.92 -4.24 -6.58; Ir 0.00 -4.21 7.19; Ir 3.85 1.86 7.19; Ir -3.85 1.86 7.19; Ir -1.92 -2.40 7.81; Ir 1.92 -2.40 7.81; Ir 0.00 -0.56 8.44; Ir 0.00 1.22 -8.40; Ir -3.84 -2.41 -7.18; Ir 3.85 -2.41 -7.18; Ir 0.00 -6.06 -5.96; Ir 5.77 0.03 6.59; Ir -5.77 0.03 6.59; Ir -1.92 3.68 7.81; Ir 1.93 3.68 7.81; Ir -3.84 -0.56 8.44; Ir 3.85 -0.56 8.44; Ir -1.92 1.23 9.01; Ir 1.92 1.23 9.01; Ir -3.84 1.21 -8.40; Ir 3.85 1.21 -8.40; Ir 5.77 -0.60 -7.75; Ir -5.77 -0.60 -7.75; Ir 0.00 -1.22 -9.62; Ir 0.00 -4.86 -8.40; Ir -1.92 -3.01 -9.02; Ir 1.93 -3.01 -9.02; Ir -1.92 3.07 -9.03; Ir 1.93 3.07 -9.03; Ir 0.00 5.52 8.44; Ir 0.00 -3.01 9.64; Ir 0.00 3.07 9.64; Ir -1.92 0.64 -10.13; Ir 1.93 0.63 -10.13; Ir -3.84 -1.21 -9.62; Ir 3.85 -1.21 -9.62; Ir -1.92 -1.19 10.26; Ir 1.92 -1.19 10.26; Ir -5.77 1.23 9.01; Ir 5.77 1.23 9.01; Ir 0.00 4.86 -9.62; Ir -3.84 -3.00 9.64; Ir 3.84 -3.00 9.64; Ir 0.00 0.64 10.86; Ir 0.00 2.44 -10.85; Ir 0.00 -3.64 -10.85; Ir -3.84 0.64 10.86; Ir 3.85 0.64 10.86; Ir -1.92 -1.70 -11.35; Ir 1.93 -1.70 -11.35; Ir -5.76 0.63 -10.13; Ir 5.77 0.63 -10.13; Ir -3.84 2.44 -10.85; Ir 3.85 2.44 -10.85; Ir -5.77 -1.19 10.26; Ir 5.77 -1.19 10.26; Ir -1.92 2.45 11.43; Ir 1.92 2.45 11.43; Ir -1.92 -3.63 11.43; Ir 1.92 -3.63 11.43; Ir 0.00 -5.44 10.86; Ir 0.00 -1.82 12.08; Ir -1.92 4.38 -11.35; Ir 1.93 4.38 -11.35; Ir -1.92 1.34 -12.53; Ir 1.93 1.33 -12.53; Ir -3.84 -1.82 12.08; Ir 3.85 -1.82 12.08; Ir 0.00 4.26 12.08; Ir -1.92 0.03 12.70; Ir 1.93 0.03 12.70; Ir 0.00 -0.60 -13.03; Ir 0.00 1.83 13.30; Ir -3.84 -0.60 -13.03; Ir 3.85 -0.60 -13.03; Ir -5.76 1.33 -12.53; Ir 5.77 1.33 -12.53; Ir -5.76 0.03 12.70; Ir 5.77 0.03 12.70; Ir 0.00 -4.25 13.30; Ir -3.84 1.83 13.30; Ir 3.85 1.83 13.30; Ir -1.92 -2.40 -13.75; Ir 1.93 -2.41 -13.75; Ir 0.00 5.48 -13.03; Ir -1.92 3.67 -13.75; Ir 1.93 3.67 -13.75"}, "run_times": ["relaxations with the learned potential PET-MAD, which propose the guest's sites, 3 runs (108 to 176 atoms): 101 to 226 s each on 16 vCPUs (AMD EPYC, Intel Xeon).", "r²SCAN relaxation, 3 runs (108 to 109 atoms): 135 to 451 s each on 8 vCPUs (AMD EPYC).", "r²SCAN single point, with a search for lower electronic states, in the DFT code, 2 runs (108 atoms): 302 to 491 s each on 16 vCPUs (AMD EPYC).", "PBEsol stresses of the perfect crystal, for its lattice, in the DFT code (1 atoms): 5 s on 16 vCPUs (AMD EPYC).", "PBEsol single point, with a search for lower electronic states, in the DFT code, 2 runs (108 atoms): 139 to 180 s each on 8 vCPUs (AMD EPYC).", "RPBE stresses of the perfect crystal, for its lattice, in the DFT code (1 atoms): 5 s on 16 vCPUs (AMD EPYC).", "RPBE single point, with a search for lower electronic states, in the DFT code, 2 runs (108 atoms): 145 to 211 s each on 8 vCPUs (AMD EPYC).", "r²SCAN relaxation (176 atoms): 16 s on one H100.", "r²SCAN relaxation, 7 runs (176 atoms): 317 to 612 s each on 16 vCPUs (AMD EPYC, Intel Xeon).", "r²SCAN single point, with a search for lower electronic states, in the DFT code, 4 runs (176 atoms): 64 to 107 s each on one H200.", "r²SCAN single point, with a search for lower electronic states, in the DFT code, 6 runs (176 atoms): 695 to 1,352 s each on 32 vCPUs (AMD EPYC, Intel Xeon).", "PBEsol single point, with a search for lower electronic states, in the DFT code, 4 runs (176 atoms): 25 to 34 s each on one H200.", "RPBE single point, with a search for lower electronic states, in the DFT code, 4 runs (176 atoms): 31 to 38 s each on one H200.", "r²SCAN relaxation, 6 runs (176 to 177 atoms): 18 to 24 s each on one H200.", "PBEsol single point, with a search for lower electronic states, in the DFT code (176 atoms): 856 s on 16 vCPUs (AMD EPYC).", "RPBE single point, with a search for lower electronic states, in the DFT code (176 atoms): 926 s on 16 vCPUs (AMD EPYC)."]}